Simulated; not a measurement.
{"title": "Pb (adatom) + Si (top layer) → Pb (top layer) + Si (adatom), on Si(001)-2×1, strained by +3.0% in its plane", "sort": "incorporation of an adatom", "process": "epitaxy on Si from the vapour, or its doping, pretreatment or contamination", "equation": "Pb (adatom) + Si (top layer) → Pb (top layer) + Si (adatom)", "surface": "Si(001)-2×1, strained by +3.0% in its plane: rows of dimers, eight to a cell. It is clean.", "series": [{"series": "incorporation of an adatom, as the dopant changes (crystal: Si; face: (001)-2×1; cover: none; strain: strained by +3.0% in its plane)", "what_changes": "the dopant", "here": "Pb"}, {"series": "incorporation of an adatom, as the strain changes (dopant: Pb; crystal: Si; face: (001)-2×1; cover: none)", "what_changes": "the strain", "here": "strained by +3.0% in its plane"}], "method": {"slab": "The slab has 7 atomic layers, and was built, before its strain, at the bulk's r²SCAN+rVV10 lattice constants. Its lowest two layers are held, as is the underside's ending of H. The top's reconstruction and cover were chosen, and weren't tested against others. For this record DFT relaxed all but the 64 held atoms of the slab's 145 (PbSi₁₁₂H₃₂), in a periodic cell of 15.84 by 15.84 Å at 90° (2.51 nm²) that is 22.5 Å high.", "dft": "Plane-wave PAW DFT in our DFT code, with a cutoff of 510 eV (around which the plane waves fade out), the single k-point (0.25, 0.25), Gaussian smearing of 0.02 eV and a dipole correction. Structures were converged on r²SCAN+rVV10's own forces, to 0.03 eV/Å unless a doubt says otherwise, by our optimiser, in which a learned potential only chooses the next point. Each energy is then a single point with a search for lower electronic states, magnetic ones included. The values in HSE06-D3(BJ), rev-vdW-DF2 and RPBE are such single points on r²SCAN+rVV10's structures, and not those methods' own minima or saddles. RPBE has no dispersion term, so can put a state that dispersion binds, as it does a large adsorbed molecule, far too high.", "search": "Where a state's sites or forms were searched, that was done with the potential PET-MAD (PET-MAD-S 1.6, learned from r²SCAN without spin), with D3(BJ) added. DFT relaxed the lowest few, and its lowest is given, passing over any that were seen to have split or swapped atoms. A lower form may exist."}, "known_errors": ["This sort of energy hasn't been checked against measurements.", "On our structures, mostly of non-metals, VASP's single points repeated 133 of r²SCAN+rVV10's barriers to 0.008 eV on average (1% of their mean size), and 159 reaction energies to 0.012 eV (1%). A finer k-mesh moved such values by under 0.01 eV on average (under 1%), and by 0.17 eV at most.", "Energies are electronic ones, extrapolated to no smearing, with no zero-point, thermal or entropy terms and no spin–orbit coupling. They hold for this slab and coverage, and the slab's size wasn't varied for this case."], "values": [{"quantity": "incorporation energy", "definition": "The change in energy as an adatom of Pb and one Si atom of the top layer swap roles, which is negative where that is favoured. Each adatom is in the lowest place that was found near the site, other than those in which it enters the lattice, which can be lower. No path between the two was calculated.", "eV": {"r²SCAN+rVV10": 0.2, "HSE06-D3(BJ)": 0.17, "RPBE": 0.41}}], "notes": ["HSE06-D3(BJ)'s values are less sure, since the program warned of the state “Pb as an adatom” and the state “Pb in the top layer, and the Si atom that it displaced as an adatom nearby” (dispersion reference change)."], "states": {"about": "All of these are r²SCAN+rVV10's, unless a key names another method. An atom's number is its place in the cell, and a bonded neighbour is any atom within about 1.3 times the sum of the covalent radii, which at a saddle can be a mere contact. Bader's charges are left out where their basins were doubtful, and on a slab with covalent bonds between like atoms, where their signs can mislead. Löwdin's are on another scale, and are too positive by the electrons that their orbitals miss, as their mean shows. Atoms' moments are Hirshfeld's. A slab's gap and edges are those of the whole thin slab at its k-points, surface states and underside included, so they aren't the material's own. Those points omit Γ, so they can overstate even the slab's gap, and serve only to compare states. The dipole is the whole cell's, and is positive where its positive end is on top.", "each": [{"state": "Pb as an adatom", "formula": "PbSi₁₁₂H₃₂", "forms_relaxed_by_dft": 5, "bonded_neighbours_Å": {"Pb145": "Si11 2.74, Si12 2.88, Si7 3.15", "Si11": "Si23 2.33, Si27 2.34, Si12 2.40, Pb145 2.74"}, "loewdin_charges_e": {"Pb145": 0.28, "Si11": -0.06, "mean of all atoms": 0.04}, "gap_eV": {"r²SCAN+rVV10": 0.21, "HSE06-D3(BJ)": 0.49}, "band_edges_from_the_vacuum_eV": {"r²SCAN+rVV10": {"highest_filled": -4.81, "lowest_empty": -4.6}, "HSE06-D3(BJ)": {"highest_filled": -4.91, "lowest_empty": -4.42}}, "dipole_e_Å": 0.06, "positions_Å": "Si7 8.78 4.10 14.78; Si11 8.64 7.91 14.52; Si12 11.02 7.77 14.85; Si23 8.03 5.93 13.44; Si27 8.01 9.97 13.62; Pb145 9.30 6.49 16.77"}, {"state": "Pb in the top layer, and the Si atom that it displaced as an adatom nearby", "formula": "PbSi₁₁₂H₃₂", "forms_relaxed_by_dft": 8, "bonded_neighbours_Å": {"Si145": "Si3 2.37, Si7 2.37, Si19 2.41", "Pb11": "Si12 2.80, Si27 2.80, Si23 2.80"}, "loewdin_charges_e": {"Si145": -0.02, "Pb11": 0.07, "mean of all atoms": 0.04}, "moments_muB": {"cell": 0.0, "Si8": 0.53, "Si4": -0.51}, "gap_eV": {"r²SCAN+rVV10": 0.29, "HSE06-D3(BJ)": 0.6}, "band_edges_from_the_vacuum_eV": {"r²SCAN+rVV10": {"highest_filled": -5.01, "lowest_empty": -4.72}, "HSE06-D3(BJ)": {"highest_filled": -5.11, "lowest_empty": -4.51}}, "dipole_e_Å": -0.11, "positions_Å": "Si3 8.79 0.19 14.78; Si7 8.74 3.76 14.74; Pb11 8.44 7.89 15.61; Si12 11.01 7.92 14.51; Si19 7.94 1.95 13.35; Si23 7.99 5.83 13.76; Si27 7.98 9.87 13.69; Si145 7.54 1.97 15.73"}]}, "run_times": ["relaxations with the learned potential PET-MAD and D3(BJ), 2 runs (145 atoms): 386 to 433 s each on 8 vCPUs (AMD EPYC, Intel Xeon).", "r²SCAN+rVV10 relaxation in our DFT code, with the learned potential PET-MAD choosing the steps, 14 runs (145 atoms): 95 to 570 s each on 16 vCPUs (AMD EPYC, Intel Xeon).", "r²SCAN+rVV10 single point in our DFT code, with a search for lower electronic states, 14 runs (145 atoms): 177 to 947 s each on 16 vCPUs (AMD EPYC, AMD EPYC 9755, Intel Xeon).", "rev-vdW-DF2 single point in our DFT code, with a search for lower electronic states, 2 runs (145 atoms): 80 to 515 s each on 16 vCPUs (AMD EPYC, Intel Xeon).", "RPBE single point in our DFT code, with a search for lower electronic states, 2 runs (145 atoms): 93 to 112 s each on 16 vCPUs (AMD EPYC).", "HSE06-D3(BJ) single point in our DFT code, with a search for lower electronic states (145 atoms): 2,483 s on 16 vCPUs (Intel Xeon).", "HSE06-D3(BJ) single point in our DFT code, with a search for lower electronic states (145 atoms): 23 s on one H100."]}